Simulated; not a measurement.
{"reaction": "Ru(C6H6) + H2O → RuH(C6H6)(OH)", "what": "Oxidative addition in the gas: the metal inserts into the O–H bond of H2O.", "abbreviations": {"C6H6": "benzene, C6H6"}, "about": "One reaction of two uncharged molecules in the gas. The first is a precursor for atomic layer or chemical vapour deposition, a fragment of one or the product of its earlier exchanges, and the other a co-reactant, etchant, by-product or radical that it may meet. Such reactions run where doses overlap, and are only analogues of those on a surface. The reaction was listed by rule, so the same pair may react faster in another way, and its molecules may never have been made. Each is taken as a monomer, though some, such as BH3 and many of Al's, dimerise. Formulas show which atoms are joined, and no multiple bonds.", "method": {"program": "PySCF 2.15.1, in Gaussian basis sets with density fitting. Elements beyond Kr have scalar-relativistic core potentials, and lighter ones no relativity.", "search": "The learned potential OrbMol-v2 searched each molecule's shapes, conformers and spins. It sought the path from random guesses with the bonds half made, and by drawing the free molecules together, and followed each saddle down on both sides. Isomers of one complex are taken to interconvert freely.", "structures": "The lowest few forms of each molecule and the lowest path's saddles were relaxed in ωB97X-D3(BJ), in def2-TZVP with def2-SVP on C and H. So were that path's intermediates, and the reactants' complex and the deepest one where the potential binds them by over 34 kJ/mol, in one whole spin. That functional also gave the harmonic vibrations (by finite differences), the dipoles, the Mayer bond orders and the Hirshfeld charges, whose free atoms are spherical, spin-restricted Hartree–Fock ones. A structure that is marked as repeated is ωB97X-V's instead, as are its vibrations.", "energies": "Single points on those structures in def2-TZVPD, with no counterpoise correction. ωB97M-V is the main method, and each molecule has the spin that is lowest in it. Open shells are unrestricted, and so is a singlet saddle, pair's complex or molecule with a partly filled d shell, where ωB97X-D3(BJ) finds that lower. Those states were tested for stability only in that functional, from which the others start. The d⁰ molecules of Cr, Ru and Os were tested too, unless a doubt says otherwise, but are taken as open shells only where all four functionals prefer that by 8 kJ/mol or more, since exact exchange favours it. Other singlet molecules are restricted and untested. r²SCAN has no exact exchange, and usually puts barriers too low. Spin–orbit coupling is left out, but for the levels of free O, OH and halogen atoms, which are from separate first-order PBE0 runs in our DFT code.", "CCSD(T)": "On restricted Hartree–Fock orbitals with a frozen core, in def2-TZVPP, plus MP2's change on going to def2-QZVPP. It isn't extrapolated to a complete basis. Transition metals' outer s and p shells, and the d shells of Ga to Br and In to I, are correlated in these valence bases with no counterpoise correction, which overbinds their saddles and complexes (by up to 26 kJ/mol, or 39%, in a few tests in MP2).", "thermal_terms": "Ideal gases at 1 bar, of rigid rotors with unscaled harmonic vibrations, each in one conformer. The entropy of modes under about 100 cm⁻¹ is damped by Grimme's formula. All the methods share these terms.", "rates": "Transition-state theory from the free reactants over each saddle, with Eckart's tunnelling. That is in series with their meeting, as hard spheres 5 Å across, and with the products' parting, by detailed balance with such a meeting (or for a single product, with its falling apart at kT/h). They're forward rates, in the limit of high pressure, with any complex in a steady state. An error of 10 kJ/mol changes one eightfold at 300 °C. The shared entropies' error can be tenfold too, and isn't in the spread."}, "known_errors": ["Against measurements on small molecules, ωB97M-V missed three of our five marks. Its reaction enthalpies are off by 7 kJ/mol on average (8%) in 27 cases with no transition metal, which passed, and by 20 (24%) in 14 with one, which missed. Its 16 rates of abstraction are off threefold on average, which passed. Its 12 other rates are off twentyfold, and their changes between like cases by 106%, which missed. The worst are its only two of transition metals: Ti(NMe2)4 with NH3 is ten million times too slow, for no known reason, and Fe(CO)4 with H2, which changes spin, 20,000 times too fast. Its 20 activation energies are off by 7 kJ/mol (42%), which missed. In that order CCSD(T), which lacks that Ti case, is off by 6%, 16%, elevenfold, eightfold and 21%. Four more cases have no calculated rate. Nearly all the rates are of silanes and germanes, and none is of Mo, W, Ru, Rh or Ir, nor of an exchange between centres, a silylation, an addition to an oxo or a transfer of O.", "In 47 random cases with a rate, most of them small, a separate search from other random starts gave one over ten times higher in 1 (2%), by 300,000 times, and over ten times lower in 2.", "DFT refines only the potential's lowest saddle for a stage, unless that fails. "], "molecules": {"Ru(C6H6)": {"repeated": "So it was repeated in ωB97X-V, which gave any structure and vibrations here. ", "spin": "triplet", "other_spins_over_it_kJ_mol": {"singlet, as one determinant that mixes spins (⟨S²⟩ is 1.01 in ωB97M-V), so the pure spin's gap can be twice this": {"ωB97M-V": 33.9, "PW6B95-D3(BJ)": 31.0, "PBE0-D3(BJ)": 33.7, "r²SCAN-D4": 37.4}}, "charges_e": ["Ru +0.20"], "dipole_D": 0.64, "symmetry_number": 6}, "H2O": {"spin": "singlet", "reacting_bonds": ["O–H 0.96 Å, order 1.00"], "dipole_D": 2.05, "symmetry_number": 2}, "RuH(C6H6)(OH)": {"spin": "singlet", "reacting_bonds": ["Ru–O 1.91 Å, order 0.94", "Ru–H 1.61 Å, order 0.92"], "charges_e": ["Ru +0.34"], "dipole_D": 3.64, "symmetry_number": 1}}, "the_parted_bond_in_the_product": "O–H 2.47 Å, order 0.02", "reaction_enthalpy_at_298_K_kJ_mol": {"ωB97M-V": -141.0, "PW6B95-D3(BJ)": -141.6, "PBE0-D3(BJ)": -142.5, "r²SCAN-D4": -184.2, "CCSD(T)": -165.4, "range": "43.2 kJ/mol, 28% of their mean size", "signs": "agree"}, "of_which_zero_point_kJ_mol": 7.2, "reaction_entropy_at_298_K_J_mol_K": -151.0, "ωB97M-V_reaction_free_energy_at_1_bar_kJ_mol": {"100 °C": -84.3, "200 °C": -68.7, "300 °C": -53.2, "400 °C": -37.9}, "paths": [{"whole_spin": "singlet", "tries": 176, "path": "The lowest found. A lower one may exist.", "stages": [{"saddle_between": "the reactants' complex and the product, by descents on the potential, whose saddle is like this one", "imaginary_mode_cm-1": "1169i", "enthalpy_over_the_free_reactants_at_298_K_kJ_mol": {"ωB97M-V": 31.6, "PW6B95-D3(BJ)": 27.5, "PBE0-D3(BJ)": 24.9, "r²SCAN-D4": -5.0, "CCSD(T)": 11.0, "range": "36.6 kJ/mol, 183% of their mean size", "signs": "differ"}, "of_which_zero_point_kJ_mol": -2.1, "entropy_at_298_K_J_mol_K": -137.2, "parting": ["O–H 1.24 Å, order 0.45"], "forming": ["Ru–O 2.11 Å, order 0.43", "Ru–H 1.68 Å, order 0.55"], "charge_on_the_first_reactants_atoms_e": 0.14, "structure_Å": "Ru 0.00 0.00 0.00; C -0.03 1.21 -1.77; H -0.49 0.96 -2.72; C -0.78 1.80 -0.71; H -1.84 2.04 -0.84; C -0.12 2.01 0.55; H -0.71 2.39 1.39; C 1.32 1.95 0.68; H 1.81 2.29 1.60; C 2.04 1.37 -0.35; H 3.11 1.21 -0.26; C 1.32 0.86 -1.50; H 1.88 0.31 -2.26; O -1.00 -1.01 1.55; H -1.45 -0.40 2.14; H -1.42 -0.78 0.41"}]}, {"whole_spin": "triplet", "tries": 176, "path": "The lowest found. A lower one may exist.", "stages": [{"saddle_between": "the reactants' complex and the product, by descents on the potential, whose saddle is like this one", "imaginary_mode_cm-1": "1201i", "enthalpy_over_the_free_reactants_at_298_K_kJ_mol": {"ωB97M-V": 45.6, "PW6B95-D3(BJ)": 43.2, "PBE0-D3(BJ)": 35.5, "r²SCAN-D4": -2.0, "CCSD(T)": 31.0, "range": "47.6 kJ/mol, 151% of their mean size", "signs": "too near zero to tell"}, "of_which_zero_point_kJ_mol": -5.2, "entropy_at_298_K_J_mol_K": -119.0, "parting": ["O–H 1.42 Å, order 0.34"], "forming": ["Ru–O 2.08 Å, order 0.55", "Ru–H 1.64 Å, order 0.61"], "charge_on_the_first_reactants_atoms_e": 0.17, "spin_on_them": 1.73, "structure_Å": "Ru 0.00 0.00 0.00; C 1.50 1.00 -1.24; H 1.88 2.02 -1.10; C 0.36 0.77 -2.06; H -0.14 1.62 -2.54; C -0.16 -0.53 -2.24; H -1.05 -0.70 -2.85; C 0.47 -1.61 -1.56; H 0.05 -2.62 -1.65; C 1.63 -1.40 -0.79; H 2.10 -2.24 -0.27; C 2.15 -0.09 -0.61; H 3.03 0.07 0.01; O -1.72 0.34 1.12; H -1.44 0.61 2.01; H -1.03 1.25 0.27"}], "lowest_complexes_found": [{"what": "the reactants' complex", "enthalpy_over_the_free_reactants_at_298_K_kJ_mol": {"ωB97M-V": -47.5, "PW6B95-D3(BJ)": -43.3, "PBE0-D3(BJ)": -47.0, "r²SCAN-D4": -61.4, "range": "18.1 kJ/mol, 36% of their mean size", "signs": "agree"}, "entropy_at_298_K_J_mol_K": -97.1, "parting": ["O–H 0.97 Å, order 0.97"], "forming": ["Ru–O 2.31 Å, order 0.21", "Ru–H 2.74 Å, order 0.00"], "charge_on_the_first_reactants_atoms_e": -0.16, "spin_on_them": 1.95}]}], "rates": {"whole_spin": "singlet", "°C": [100, 200, 300, 400], "log10_rate_constant_cm3_per_molecule_and_s": {"ωB97M-V": [-17.6, -16.7, -16.1, -15.6], "PW6B95-D3(BJ)": [-17.1, -16.3, -15.7, -15.2], "PBE0-D3(BJ)": [-16.7, -16.0, -15.4, -15.0], "r²SCAN-D4": [-12.9, -12.9, -12.9, -12.8], "CCSD(T)": [-14.8, -14.5, -14.2, -14.0], "range": [4.7, 3.8, 3.2, 2.8]}, "ωB97M-V_log10_chance_per_collision": [-8.4, -7.5, -6.9, -6.4], "ωB97M-V_limited_at_300_°C_by": "a saddle", "ωB97M-V_tunnelling_factor_at_the_highest_saddle": [2.5, 1.7, 1.5, 1.3]}, "doubts": ["A single product has to lose its energy in collisions, so at a reactor's low pressure the rate can be far lower, or the product may fall apart in another way.", "Some of these results are doubtful; see the notes after them."], "notes_on_the_results": {"doubts": ["The rate is the singlet path's, which the reactants in their lowest spins can reach only by a change of spin. That crossing wasn't calculated, and can make it far slower."]}, "run_times": ["search over shapes, conformers and spins, with the learned potential OrbMol-v2, 3 runs (3 to 16 atoms): 13 to 73 s each on 4 vCPUs (AMD EPYC, Intel Xeon).", "ωB97X-D3(BJ) relaxations and vibrations, and single points in four functionals, in PySCF, 2 runs (13 to 16 atoms): 1,203 to 1,549 s each on 8 vCPUs (AMD EPYC).", "ωB97X-D3(BJ) relaxations and vibrations, and single points in four functionals, in PySCF (3 atoms): 18 s on 4 vCPUs (AMD EPYC).", "search for a reaction's path, with the learned potential OrbMol-v2, 4 runs (16 atoms): 208 to 326 s each on 16 vCPUs (AMD EPYC, Intel Xeon).", "ωB97X-D3(BJ) saddle search and vibrations, and single points in four functionals, in PySCF, 2 runs (16 atoms): 639 to 1,111 s each on 8 vCPUs (AMD EPYC).", "CCSD(T) in a triple-zeta basis, and MP2 in that and a quadruple-zeta one, in PySCF, 4 runs (13 to 16 atoms): 2,966 to 19,218 s each on 32 vCPUs (AMD EPYC, Intel Xeon).", "ωB97X-D3(BJ) relaxation of a complex, its vibrations, and single points in four functionals, in PySCF (16 atoms): 1,159 s on 8 vCPUs (AMD EPYC).", "ωB97X-V relaxations and vibrations, and single points in four functionals, in PySCF (13 atoms): 893 s on 16 vCPUs (AMD EPYC).", "CCSD(T) in a triple-zeta basis, and MP2 in that and a quadruple-zeta one, in PySCF (3 atoms): 5 s on 4 vCPUs (AMD EPYC)."]}